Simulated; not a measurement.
{"series": "Reactions with HN(CH3)2 in the gas: protolysis, by its H–N(CH3)2, at a precursor's CH3", "what_changes": "the precursor, which may be a fragment of one or the product of its earlier exchanges, and may never have been made", "about": "These values are gathered from the members' own records, and the series may have further members that aren't given here. A pair of members is compared in the methods that have both. The methods disagree on it if two put it in opposite orders, each by more than any stated margin, and it's otherwise too close to tell if one is within that margin. Signs are counted likewise. A percentage is null where the mean size is within the margin. Agreement between methods doesn't show that they're right.", "quantities": [{"quantity": "the reaction's enthalpy at 298 K, in kJ/mol", "methods_and_checks": ["Single points in def2-TZVPD in PySCF, on ωB97X-D3(BJ) structures (or in a few cases ωB97X-V's) that the learned potential OrbMol-v2 proposed, with harmonic thermal terms. Each is one reaction of free molecules in the gas, which was listed by rule, and the pair may react faster in another way. Against measurements on small molecules, ωB97M-V missed three of our five marks. Its reaction enthalpies are off by 7 kJ/mol on average (8%) in 27 cases with no transition metal, which passed, and by 20 (24%) in 14 with one, which missed. Its 16 rates of abstraction are off threefold on average, which passed. Its 12 other rates are off twentyfold, and their changes between like cases by 106%, which missed. The worst are its only two of transition metals: Ti(NMe2)4 with NH3 is ten million times too slow, for no known reason, and Fe(CO)4 with H2, which changes spin, 20,000 times too fast. Its 20 activation energies are off by 7 kJ/mol (42%), which missed. In that order CCSD(T), which lacks that Ti case, is off by 6%, 16%, elevenfold, eightfold and 21%. Four more cases have no calculated rate. Nearly all the rates are of silanes and germanes, and none is of Mo, W, Ru, Rh or Ir, nor of an exchange between centres, a silylation, an addition to an oxo or a transfer of O."], "members": [{"member": "Al(CH3)2Cl + HN(CH3)2 → Al(N(CH3)2)(CH3)Cl + CH4", "ωB97M-V": -93.8, "PW6B95-D3(BJ)": -96.3, "PBE0-D3(BJ)": -91.3, "r²SCAN-D4": -97.7}, {"member": "Al(CH3)3 + HN(CH3)2 → Al(N(CH3)2)(CH3)2 + CH4", "ωB97M-V": -100.1, "PW6B95-D3(BJ)": -102.3, "PBE0-D3(BJ)": -97.2, "r²SCAN-D4": -103.9}, {"member": "AlH(CH3)2 + HN(CH3)2 → AlH(N(CH3)2)(CH3) + CH4", "ωB97M-V": -101.1, "PW6B95-D3(BJ)": -103.6, "PBE0-D3(BJ)": -98.6, "r²SCAN-D4": -105.4}, {"member": "Ga(CH3)3 + HN(CH3)2 → Ga(N(CH3)2)(CH3)2 + CH4", "ωB97M-V": -68.1, "PW6B95-D3(BJ)": -70.8, "PBE0-D3(BJ)": -66.9, "r²SCAN-D4": -74.5}, {"member": "In(CH3)3 + HN(CH3)2 → In(N(CH3)2)(CH3)2 + CH4", "ωB97M-V": -45.5, "PW6B95-D3(BJ)": -48.3, "PBE0-D3(BJ)": -44.9, "r²SCAN-D4": -52.8}, {"member": "Pt(CH3)2(cod) + HN(CH3)2 → Pt(N(CH3)2)(CH3)(cod) + CH4 (cod is 1,5-cyclooctadiene, C8H12)", "ωB97M-V": 0.9, "PW6B95-D3(BJ)": -7.4, "PBE0-D3(BJ)": -3.3, "r²SCAN-D4": -11.3}, {"member": "Pt(MeCp)(CH3)3 + HN(CH3)2 → Pt(N(CH3)2)(MeCp)(CH3)2 + CH4 (MeCp is methylcyclopentadienyl, C6H7)", "ωB97M-V": 19.7, "PW6B95-D3(BJ)": 16.9, "PBE0-D3(BJ)": 21.3, "r²SCAN-D4": 11.1}, {"member": "Ti(CH3)Cl3 + HN(CH3)2 → Ti(N(CH3)2)Cl3 + CH4", "ωB97M-V": -123.7, "PW6B95-D3(BJ)": -131.7, "PBE0-D3(BJ)": -129.3, "r²SCAN-D4": -136.7}], "agreement": {"margin": 4.0, "all methods": {"on_each_member's_sign": {"agree": 7, "disagree": 0, "too_close_to_tell": 1}, "on_each_pair's_order": {"agree": 27, "disagree": 0, "too_close_to_tell": 1}}, "PW6B95-D3(BJ) against ωB97M-V": {"on_each_member's_sign": {"agree": 7, "disagree": 0, "too_close_to_tell": 1}, "on_each_pair's_order": {"agree": 27, "disagree": 0, "too_close_to_tell": 1}, "mean_difference": -3.97, "mean_absolute_difference_as_percent_of_the_mean_size": 5.8, "mean_absolute_difference_in_changes_between_members_as_percent_of_their_mean_size": 4.2}, "PBE0-D3(BJ) against ωB97M-V": {"on_each_member's_sign": {"agree": 7, "disagree": 0, "too_close_to_tell": 1}, "on_each_pair's_order": {"agree": 27, "disagree": 0, "too_close_to_tell": 1}, "mean_difference": 0.187, "mean_absolute_difference_as_percent_of_the_mean_size": 3.8, "mean_absolute_difference_in_changes_between_members_as_percent_of_their_mean_size": 5.8}, "r²SCAN-D4 against ωB97M-V": {"on_each_member's_sign": {"agree": 7, "disagree": 0, "too_close_to_tell": 1}, "on_each_pair's_order": {"agree": 27, "disagree": 0, "too_close_to_tell": 1}, "mean_difference": -7.44, "mean_absolute_difference_as_percent_of_the_mean_size": 10.8, "mean_absolute_difference_in_changes_between_members_as_percent_of_their_mean_size": 7.0}}}, {"quantity": "the enthalpy of the fastest path's highest saddle over the free reactants at 298 K, in kJ/mol", "methods_and_checks": ["Single points in def2-TZVPD in PySCF, on ωB97X-D3(BJ) structures (or in a few cases ωB97X-V's) that the learned potential OrbMol-v2 proposed, with harmonic thermal terms. Each is one reaction of free molecules in the gas, which was listed by rule, and the pair may react faster in another way. Against measurements on small molecules, ωB97M-V missed three of our five marks. Its reaction enthalpies are off by 7 kJ/mol on average (8%) in 27 cases with no transition metal, which passed, and by 20 (24%) in 14 with one, which missed. Its 16 rates of abstraction are off threefold on average, which passed. Its 12 other rates are off twentyfold, and their changes between like cases by 106%, which missed. The worst are its only two of transition metals: Ti(NMe2)4 with NH3 is ten million times too slow, for no known reason, and Fe(CO)4 with H2, which changes spin, 20,000 times too fast. Its 20 activation energies are off by 7 kJ/mol (42%), which missed. In that order CCSD(T), which lacks that Ti case, is off by 6%, 16%, elevenfold, eightfold and 21%. Four more cases have no calculated rate. Nearly all the rates are of silanes and germanes, and none is of Mo, W, Ru, Rh or Ir, nor of an exchange between centres, a silylation, an addition to an oxo or a transfer of O."], "members": [{"member": "Al(CH3)2Cl + HN(CH3)2 → Al(N(CH3)2)(CH3)Cl + CH4", "ωB97M-V": 9.6, "PW6B95-D3(BJ)": 8.9, "PBE0-D3(BJ)": -4.4, "r²SCAN-D4": -11.7}, {"member": "Al(CH3)3 + HN(CH3)2 → Al(N(CH3)2)(CH3)2 + CH4", "ωB97M-V": 9.1, "PW6B95-D3(BJ)": 8.7, "PBE0-D3(BJ)": -4.1, "r²SCAN-D4": -11.7}, {"member": "AlH(CH3)2 + HN(CH3)2 → AlH(N(CH3)2)(CH3) + CH4", "ωB97M-V": 9.0, "PW6B95-D3(BJ)": 7.8, "PBE0-D3(BJ)": -5.1, "r²SCAN-D4": -12.9}, {"member": "Ga(CH3)3 + HN(CH3)2 → Ga(N(CH3)2)(CH3)2 + CH4", "ωB97M-V": 54.7, "PW6B95-D3(BJ)": 56.6, "PBE0-D3(BJ)": 42.9, "r²SCAN-D4": 33.8}, {"member": "In(CH3)3 + HN(CH3)2 → In(N(CH3)2)(CH3)2 + CH4", "ωB97M-V": 59.8, "PW6B95-D3(BJ)": 62.1, "PBE0-D3(BJ)": 48.9, "r²SCAN-D4": 38.7}, {"member": "Pt(CH3)2(cod) + HN(CH3)2 → Pt(N(CH3)2)(CH3)(cod) + CH4 (cod is 1,5-cyclooctadiene, C8H12)", "ωB97M-V": 154.5, "PW6B95-D3(BJ)": 153.8, "PBE0-D3(BJ)": 142.8, "r²SCAN-D4": 136.8}, {"member": "Pt(MeCp)(CH3)3 + HN(CH3)2 → Pt(N(CH3)2)(MeCp)(CH3)2 + CH4 (MeCp is methylcyclopentadienyl, C6H7)", "ωB97M-V": 187.3, "PW6B95-D3(BJ)": 184.8, "PBE0-D3(BJ)": 164.0, "r²SCAN-D4": 148.5}, {"member": "Ti(CH3)Cl3 + HN(CH3)2 → Ti(N(CH3)2)Cl3 + CH4", "ωB97M-V": 59.1, "PW6B95-D3(BJ)": 52.3, "PBE0-D3(BJ)": 38.6, "r²SCAN-D4": 32.7}], "agreement": {"margin": 4.0, "all methods": {"on_each_member's_sign": {"agree": 5, "disagree": 3}, "on_each_pair's_order": {"agree": 23, "disagree": 1, "too_close_to_tell": 4}}, "PW6B95-D3(BJ) against ωB97M-V": {"on_each_member's_sign": {"agree": 8, "disagree": 0}, "on_each_pair's_order": {"agree": 23, "disagree": 1, "too_close_to_tell": 4}, "mean_difference": -1.01, "mean_absolute_difference_as_percent_of_the_mean_size": 3.0, "mean_absolute_difference_in_changes_between_members_as_percent_of_their_mean_size": 4.1}, "PBE0-D3(BJ) against ωB97M-V": {"on_each_member's_sign": {"agree": 5, "disagree": 3}, "on_each_pair's_order": {"agree": 23, "disagree": 1, "too_close_to_tell": 4}, "mean_difference": -14.9, "mean_absolute_difference_as_percent_of_the_mean_size": 22.0, "mean_absolute_difference_in_changes_between_members_as_percent_of_their_mean_size": 6.5}, "r²SCAN-D4 against ωB97M-V": {"on_each_member's_sign": {"agree": 5, "disagree": 3}, "on_each_pair's_order": {"agree": 23, "disagree": 0, "too_close_to_tell": 5}, "mean_difference": -23.6, "mean_absolute_difference_as_percent_of_the_mean_size": 34.8, "mean_absolute_difference_in_changes_between_members_as_percent_of_their_mean_size": 8.4}}}]}